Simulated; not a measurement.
{"series": "Whole layers on bare WC(0001), ending in W", "what_changes": "the metal", "about": "These values are gathered from the members' own records, and the series may have further members that aren't given here. A pair of members is compared in the methods that have both. The methods disagree on it if two put it in opposite orders, each by more than any stated margin, and it's otherwise too close to tell if one is within that margin. Signs are counted likewise. A percentage is null where the mean size is within the margin. Agreement between methods doesn't show that they're right.", "quantities": [{"quantity": "layer 1's energy per atom over the bulk metal, in eV", "methods_and_checks": ["Slab DFT in our DFT code, on pseudomorphic layers in the face's smallest cell, whose stacking r²SCAN+rVV10 chose and each method relaxed (VASP's values are single points). A negative first layer wets. This method missed our own mark against measurements. In r²SCAN+rVV10 the first layer's sign gave the observed growth in 29 of 35 pairs, and wrongly said 'wets' in 1 and 'does not wet' in 5, while guessing that metals alone are wetted gets 29. Most of the latter misses are cobalt's. Real growth needn't be in equilibrium, and no nitride or carbide was among those pairs. On twelve of their own faces, metals' layers, which should be zero, were within 0.04 eV of it (about 1% of their cohesive energies). The smallest cell can hold a layer that isn't stable. "], "members": [{"member": "Ag", "r²SCAN+rVV10": -0.34, "PBEsol": -0.42, "rev-vdW-DF2": -0.41, "RPBE": -0.37}, {"member": "Al", "r²SCAN+rVV10": -0.81, "PBEsol": -0.8, "rev-vdW-DF2": -0.79, "RPBE": -0.68}, {"member": "Au", "r²SCAN+rVV10": -0.66, "PBEsol": -0.75, "rev-vdW-DF2": -0.72, "RPBE": -0.67}, {"member": "Co", "r²SCAN+rVV10": 0.03, "PBEsol": 0.1, "rev-vdW-DF2": 0.02, "RPBE": -0.01}, {"member": "Cu", "r²SCAN+rVV10": -0.09, "PBEsol": -0.15, "rev-vdW-DF2": -0.22, "RPBE": -0.24}, {"member": "Ir", "r²SCAN+rVV10": -0.86, "PBEsol": -0.82, "rev-vdW-DF2": -0.88, "RPBE": -0.91}, {"member": "Mo", "r²SCAN+rVV10": 0.42, "PBEsol": 0.43, "rev-vdW-DF2": 0.4, "RPBE": 0.41}, {"member": "Nb", "note": "Its own record lists doubts.", "r²SCAN+rVV10": -0.1, "PBEsol": -0.07, "rev-vdW-DF2": -0.07, "RPBE": -0.03}, {"member": "Ni", "note": "Its own record lists doubts.", "r²SCAN+rVV10": -0.15, "PBEsol": -0.26, "rev-vdW-DF2": -0.33, "RPBE": -0.33}, {"member": "Os", "r²SCAN+rVV10": -0.08, "PBEsol": -0.06, "rev-vdW-DF2": -0.14, "RPBE": -0.17}, {"member": "Pd", "note": "Its own record lists doubts.", "r²SCAN+rVV10": -0.86, "PBEsol": -0.92, "rev-vdW-DF2": -0.92, "RPBE": -0.9}, {"member": "Pt", "note": "Its own record lists doubts.", "r²SCAN+rVV10": -1.08, "PBEsol": -1.07, "rev-vdW-DF2": -1.09, "RPBE": -1.08}, {"member": "Re", "note": "Its own record lists doubts.", "r²SCAN+rVV10": 0.48, "PBEsol": 0.48, "rev-vdW-DF2": 0.41, "RPBE": 0.4}, {"member": "Rh", "r²SCAN+rVV10": -0.97, "PBEsol": -0.93, "rev-vdW-DF2": -0.96, "RPBE": -1.0}, {"member": "Ru", "r²SCAN+rVV10": -0.36, "PBEsol": -0.31, "rev-vdW-DF2": -0.38, "RPBE": -0.43}, {"member": "Ta", "r²SCAN+rVV10": -0.06, "PBEsol": -0.06, "rev-vdW-DF2": -0.07, "RPBE": -0.02}, {"member": "Ti", "r²SCAN+rVV10": -0.37, "PBEsol": -0.32, "rev-vdW-DF2": -0.32, "RPBE": -0.26}, {"member": "V", "note": "Its own record lists doubts.", "r²SCAN+rVV10": 0.02, "PBEsol": 0.43, "rev-vdW-DF2": 0.38, "RPBE": 0.28}, {"member": "W", "r²SCAN+rVV10": 0.62, "PBEsol": 0.59, "rev-vdW-DF2": 0.54, "RPBE": 0.54}], "agreement": {"margin": 0.04, "PBEsol against r²SCAN+rVV10": {"on_each_member's_sign": {"agree": 17, "disagree": 0, "too_close_to_tell": 2}, "on_each_pair's_order": {"agree": 157, "disagree": 0, "too_close_to_tell": 14}, "mean_difference": 0.0163, "mean_absolute_difference_as_percent_of_the_mean_size": 14.0, "mean_absolute_difference_in_changes_between_members_as_percent_of_their_mean_size": 17.1}, "rev-vdW-DF2 against r²SCAN+rVV10": {"on_each_member's_sign": {"agree": 17, "disagree": 0, "too_close_to_tell": 2}, "on_each_pair's_order": {"agree": 155, "disagree": 0, "too_close_to_tell": 16}, "mean_difference": -0.0174, "mean_absolute_difference_as_percent_of_the_mean_size": 15.2, "mean_absolute_difference_in_changes_between_members_as_percent_of_their_mean_size": 17.1}, "RPBE against r²SCAN+rVV10": {"on_each_member's_sign": {"agree": 15, "disagree": 0, "too_close_to_tell": 4}, "on_each_pair's_order": {"agree": 153, "disagree": 1, "too_close_to_tell": 17}, "mean_difference": -0.0132, "mean_absolute_difference_as_percent_of_the_mean_size": 17.6, "mean_absolute_difference_in_changes_between_members_as_percent_of_their_mean_size": 19.4}}}, {"quantity": "layer 2's energy per atom over the bulk metal, in eV", "methods_and_checks": ["Slab DFT in our DFT code, on pseudomorphic layers in the face's smallest cell, whose stacking r²SCAN+rVV10 chose and each method relaxed (VASP's values are single points). A negative first layer wets. This method missed our own mark against measurements. In r²SCAN+rVV10 the first layer's sign gave the observed growth in 29 of 35 pairs, and wrongly said 'wets' in 1 and 'does not wet' in 5, while guessing that metals alone are wetted gets 29. Most of the latter misses are cobalt's. Real growth needn't be in equilibrium, and no nitride or carbide was among those pairs. On twelve of their own faces, metals' layers, which should be zero, were within 0.04 eV of it (about 1% of their cohesive energies). The smallest cell can hold a layer that isn't stable. "], "members": [{"member": "Ag", "r²SCAN+rVV10": -0.1, "PBEsol": -0.09, "rev-vdW-DF2": -0.08, "RPBE": -0.05}, {"member": "Al", "r²SCAN+rVV10": -0.27, "PBEsol": -0.26, "rev-vdW-DF2": -0.28, "RPBE": -0.28}, {"member": "Au", "r²SCAN+rVV10": -0.18, "PBEsol": -0.16, "rev-vdW-DF2": -0.14, "RPBE": -0.12}, {"member": "Co", "r²SCAN+rVV10": 0.23, "PBEsol": 0.54, "rev-vdW-DF2": 0.44, "RPBE": 0.3}, {"member": "Cu", "r²SCAN+rVV10": 0.08, "PBEsol": 0.11, "rev-vdW-DF2": 0.06, "RPBE": 0.02}, {"member": "Ir", "r²SCAN+rVV10": 0.7, "PBEsol": 0.7, "rev-vdW-DF2": 0.61, "RPBE": 0.54}, {"member": "Mo", "r²SCAN+rVV10": 0.1, "PBEsol": 0.05, "rev-vdW-DF2": 0.05, "RPBE": 0.03}, {"member": "Nb", "note": "Its own record lists doubts.", "r²SCAN+rVV10": 0.09, "PBEsol": 0.08, "rev-vdW-DF2": 0.1, "RPBE": 0.11}, {"member": "Ni", "note": "Its own record lists doubts.", "r²SCAN+rVV10": 0.41, "PBEsol": 0.59, "rev-vdW-DF2": 0.48, "RPBE": 0.36}, {"member": "Os", "r²SCAN+rVV10": 0.63, "PBEsol": 0.58, "rev-vdW-DF2": 0.52, "RPBE": 0.46}, {"member": "Pd", "note": "Its own record lists doubts.", "r²SCAN+rVV10": -0.08, "PBEsol": -0.05, "rev-vdW-DF2": -0.11, "RPBE": -0.16}, {"member": "Pt", "note": "Its own record lists doubts.", "r²SCAN+rVV10": -0.11, "PBEsol": -0.08, "rev-vdW-DF2": -0.14, "RPBE": -0.21}, {"member": "Re", "note": "Its own record lists doubts.", "r²SCAN+rVV10": -0.26, "PBEsol": -0.25, "rev-vdW-DF2": -0.29, "RPBE": -0.35}, {"member": "Rh", "r²SCAN+rVV10": 0.52, "PBEsol": 0.65, "rev-vdW-DF2": 0.55, "RPBE": 0.44}, {"member": "Ru", "r²SCAN+rVV10": 0.66, "PBEsol": 0.65, "rev-vdW-DF2": 0.58, "RPBE": 0.51}, {"member": "Ta", "r²SCAN+rVV10": 0.06, "PBEsol": 0.05, "rev-vdW-DF2": 0.06, "RPBE": 0.08}, {"member": "Ti", "r²SCAN+rVV10": -0.05, "PBEsol": -0.02, "rev-vdW-DF2": -0.02, "RPBE": 0.01}, {"member": "V", "note": "Its own record lists doubts.", "r²SCAN+rVV10": -0.03, "PBEsol": -0.26, "rev-vdW-DF2": -0.27, "RPBE": -0.19}, {"member": "W", "r²SCAN+rVV10": 0.18, "PBEsol": 0.14, "rev-vdW-DF2": 0.15, "RPBE": 0.16}], "agreement": {"margin": 0.04, "PBEsol against r²SCAN+rVV10": {"on_each_member's_sign": {"agree": 17, "disagree": 0, "too_close_to_tell": 2}, "on_each_pair's_order": {"agree": 146, "disagree": 5, "too_close_to_tell": 20}, "mean_difference": 0.0205, "mean_absolute_difference_as_percent_of_the_mean_size": 25.1, "mean_absolute_difference_in_changes_between_members_as_percent_of_their_mean_size": 29.4}, "rev-vdW-DF2 against r²SCAN+rVV10": {"on_each_member's_sign": {"agree": 17, "disagree": 0, "too_close_to_tell": 2}, "on_each_pair's_order": {"agree": 145, "disagree": 4, "too_close_to_tell": 22}, "mean_difference": -0.0163, "mean_absolute_difference_as_percent_of_the_mean_size": 23.8, "mean_absolute_difference_in_changes_between_members_as_percent_of_their_mean_size": 25.9}, "RPBE against r²SCAN+rVV10": {"on_each_member's_sign": {"agree": 15, "disagree": 0, "too_close_to_tell": 4}, "on_each_pair's_order": {"agree": 148, "disagree": 3, "too_close_to_tell": 20}, "mean_difference": -0.0484, "mean_absolute_difference_as_percent_of_the_mean_size": 31.2, "mean_absolute_difference_in_changes_between_members_as_percent_of_their_mean_size": 26.6}}}]}